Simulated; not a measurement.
{"formula": "Rb2TeF8", "space_group": "Imm2", "property": "Bader charges", "method": {"name": "r²SCAN, with Bader's analysis of the density", "program": "our DFT code", "known_error": "In our tests on over 100 crystals, our DFT code's and VASP's mean charges of an element differed by 0.01 e in the median, and by about 0.3 e at most, in perchlorates, where our DFT code's match a calculation with all the electrons."}, "notes": ["A Bader charge is not an oxidation state: in a salt it's usually smaller, and in an alloy it also counts how the atoms share the space.", "Our own script averages the atoms' charges, and gives any maximum of the density on a bond between two like atoms of a non-metal or metalloid to those atoms.", "The values leave out spin–orbit coupling.", "The remaining notes are on the crystal's structure and ground state.", "The gap of a halide in r²SCAN is typically 25 to 35% too narrow, by our tests."], "values": {"mean_charges_e": {"Rb": 0.94, "Te": 3.78, "F": -0.71}, "mean_basin_volumes_Å3": {"Rb": 26.4, "Te": 7.5, "F": 14.9}}, "structure": {"cell": {"a": 5.929, "b": 12.147, "c": 5.164}, "sites": [["Rb", "4d", 0, 0.3221, 0], ["Te", "2a", 0, 0, 0.1141], ["F", "4c", 0.2661, 0, 0.3292], ["F", "4d", 0, 0.1401, 0.3175], ["F", "8e", 0.1983, 0.0967, 0.9147]], "relaxed_in": "r²SCAN", "starting_structure": "a guess, made by putting other elements into another crystal's structure, and relaxing or resizing it with learned potentials"}, "ground_state": {"method": "r²SCAN", "program": "our DFT code", "energy_above_hull_meV_per_atom": 0, "magnetic_order": "none"}, "notes_on_the_results": {"notes": ["The basins leave out 3% of the cell, where the density is under 0.001 electrons per bohr³."]}, "run_times": {"this_property": ["Our DFT code, r²SCAN single point with Bader charges (11 atoms, 240 k-points): 35 s on 4 vCPUs (Intel Xeon)."]}}